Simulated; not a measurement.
{"series": "Wet etching by F⁻, with 3 further water molecules: Si–OH, with OH or CH₃ on the centre", "what_changes": "the number of CH₃ groups on the centre", "about": "These values are gathered from the members' own records, and the series may have further members that aren't given here. A pair of members is compared in the methods that have both. The methods disagree on it if two put it in opposite orders, each by more than any stated margin, and it's otherwise too close to tell if one is within that margin. Signs are counted likewise. A percentage is null where the mean size is within the margin. Agreement between methods doesn't show that they're right.", "quantities": [{"quantity": "the free-energy barrier at 25 °C, in kJ/mol, as the largest rise from the separate reactants, their complex or an intermediate", "methods_and_checks": ["Each cluster is a free molecule, whose name gives the bond that breaks after a dash, or as atoms 1 and 2 of its SMILES, and one step's rate isn't a film's etch rate. The functionals' values are def2-TZVPD single points by PySCF 2.15.1, in SMD water unless another continuum is named, on B3LYP-D4's structures, which a learned potential proposed, and with B3LYP-D4's vibrations. Any CCSD(T) is Psi4 1.11's DLPNO, with MP2's correction to the basis limit and ωB97M-V's solvation. The separate reactants are the cluster alone, and the etchant with its waters, each at 1 mol/L but for water, which is pure. Every method's barrier is along the path whose top is the lowest found by ωB97M-V, though it may start from a minimum beside that path, and every method's highest free energy is on that same path, which needn't be the lowest by the other methods. These calculations missed their check against measurements. ωB97M-V's barriers are 13 kJ/mol (17%) off on average for molecules in water, and order 49 of 53 clearly different pairs rightly, but its differences are about as far off as the measured ones are large. Against films' etch rates it's 27 kJ/mol (30%) off for Si, Ge and their compounds, and 44 (54%) too low for metals' oxides. It orders only 24 of 35 clear pairs of films rightly, and wrongly makes nitride faster than silica in dilute HF, and Ge slower than Si in H₂O₂."], "members": [{"member": "Si(OH)₃–OH", "note": "Associative.", "ωB97M-V": 75.6, "PBE0-D3(BJ)": 72.2, "r²SCAN-D4": 61.9, "LC-ωPBE-D3(BJ)": 82.8, "CCSD(T)": 78.6, "ωB97M-V in C-PCM": 66.3}, {"member": "Si(CH₃)(OH)₂–OH", "note": "Associative.", "ωB97M-V": 84.0, "PBE0-D3(BJ)": 84.5, "r²SCAN-D4": 75.9, "LC-ωPBE-D3(BJ)": 94.0, "CCSD(T)": 86.4, "ωB97M-V in C-PCM": 75.1}, {"member": "Si(CH₃)₂(OH)–OH", "note": "Associative.", "ωB97M-V": 96.1, "PBE0-D3(BJ)": 96.7, "r²SCAN-D4": 86.4, "LC-ωPBE-D3(BJ)": 105.9, "CCSD(T)": 100.6, "ωB97M-V in C-PCM": 89.0}, {"member": "Si(CH₃)₃–OH", "note": "Associative.", "ωB97M-V": 96.4, "PBE0-D3(BJ)": 98.6, "r²SCAN-D4": 89.2, "LC-ωPBE-D3(BJ)": 105.7, "CCSD(T)": 101.3, "ωB97M-V in C-PCM": 94.9}], "agreement": {"margin": 4.0, "all methods": {"on_each_member's_sign": {"agree": 4, "disagree": 0}, "on_each_pair's_order": {"agree": 5, "disagree": 0, "too_close_to_tell": 1}}, "PBE0-D3(BJ) against ωB97M-V": {"on_each_member's_sign": {"agree": 4, "disagree": 0}, "on_each_pair's_order": {"agree": 5, "disagree": 0, "too_close_to_tell": 1}, "mean_difference": -0.025, "mean_absolute_difference_as_percent_of_the_mean_size": 1.9, "mean_absolute_difference_in_changes_between_members_as_percent_of_their_mean_size": 22.7}, "r²SCAN-D4 against ωB97M-V": {"on_each_member's_sign": {"agree": 4, "disagree": 0}, "on_each_pair's_order": {"agree": 5, "disagree": 0, "too_close_to_tell": 1}, "mean_difference": -9.67, "mean_absolute_difference_as_percent_of_the_mean_size": 11.0, "mean_absolute_difference_in_changes_between_members_as_percent_of_their_mean_size": 28.3}, "LC-ωPBE-D3(BJ) against ωB97M-V": {"on_each_member's_sign": {"agree": 4, "disagree": 0}, "on_each_pair's_order": {"agree": 5, "disagree": 0, "too_close_to_tell": 1}, "mean_difference": 9.08, "mean_absolute_difference_as_percent_of_the_mean_size": 10.3, "mean_absolute_difference_in_changes_between_members_as_percent_of_their_mean_size": 11.9}, "CCSD(T) against ωB97M-V": {"on_each_member's_sign": {"agree": 4, "disagree": 0}, "on_each_pair's_order": {"agree": 5, "disagree": 0, "too_close_to_tell": 1}, "mean_difference": 3.7, "mean_absolute_difference_as_percent_of_the_mean_size": 4.2, "mean_absolute_difference_in_changes_between_members_as_percent_of_their_mean_size": 12.1}, "ωB97M-V in C-PCM against ωB97M-V": {"on_each_member's_sign": {"agree": 4, "disagree": 0}, "on_each_pair's_order": {"agree": 5, "disagree": 0, "too_close_to_tell": 1}, "mean_difference": -6.7, "mean_absolute_difference_as_percent_of_the_mean_size": 7.6, "mean_absolute_difference_in_changes_between_members_as_percent_of_their_mean_size": 33.8}}}, {"quantity": "the path's highest free energy above the separate reactants at 25 °C, in kJ/mol", "methods_and_checks": ["Each cluster is a free molecule, whose name gives the bond that breaks after a dash, or as atoms 1 and 2 of its SMILES, and one step's rate isn't a film's etch rate. The functionals' values are def2-TZVPD single points by PySCF 2.15.1, in SMD water unless another continuum is named, on B3LYP-D4's structures, which a learned potential proposed, and with B3LYP-D4's vibrations. Any CCSD(T) is Psi4 1.11's DLPNO, with MP2's correction to the basis limit and ωB97M-V's solvation. The separate reactants are the cluster alone, and the etchant with its waters, each at 1 mol/L but for water, which is pure. Every method's barrier is along the path whose top is the lowest found by ωB97M-V, though it may start from a minimum beside that path, and every method's highest free energy is on that same path, which needn't be the lowest by the other methods. These calculations missed their check against measurements. ωB97M-V's barriers are 13 kJ/mol (17%) off on average for molecules in water, and order 49 of 53 clearly different pairs rightly, but its differences are about as far off as the measured ones are large. Against films' etch rates it's 27 kJ/mol (30%) off for Si, Ge and their compounds, and 44 (54%) too low for metals' oxides. It orders only 24 of 35 clear pairs of films rightly, and wrongly makes nitride faster than silica in dilute HF, and Ge slower than Si in H₂O₂."], "members": [{"member": "Si(OH)₃–OH", "ωB97M-V": 75.6, "PBE0-D3(BJ)": 72.2, "r²SCAN-D4": 61.9, "LC-ωPBE-D3(BJ)": 82.8, "CCSD(T)": 78.6, "ωB97M-V in C-PCM": 66.3}, {"member": "Si(CH₃)(OH)₂–OH", "ωB97M-V": 84.0, "PBE0-D3(BJ)": 84.5, "r²SCAN-D4": 74.4, "LC-ωPBE-D3(BJ)": 94.0, "CCSD(T)": 86.4, "ωB97M-V in C-PCM": 75.1}, {"member": "Si(CH₃)₂(OH)–OH", "ωB97M-V": 96.1, "PBE0-D3(BJ)": 96.7, "r²SCAN-D4": 86.4, "LC-ωPBE-D3(BJ)": 105.9, "CCSD(T)": 100.6, "ωB97M-V in C-PCM": 89.0}, {"member": "Si(CH₃)₃–OH", "ωB97M-V": 96.4, "PBE0-D3(BJ)": 98.6, "r²SCAN-D4": 89.2, "LC-ωPBE-D3(BJ)": 105.7, "CCSD(T)": 101.3, "ωB97M-V in C-PCM": 94.9}], "agreement": {"margin": 4.0, "all methods": {"on_each_member's_sign": {"agree": 4, "disagree": 0}, "on_each_pair's_order": {"agree": 5, "disagree": 0, "too_close_to_tell": 1}}, "PBE0-D3(BJ) against ωB97M-V": {"on_each_member's_sign": {"agree": 4, "disagree": 0}, "on_each_pair's_order": {"agree": 5, "disagree": 0, "too_close_to_tell": 1}, "mean_difference": -0.025, "mean_absolute_difference_as_percent_of_the_mean_size": 1.9, "mean_absolute_difference_in_changes_between_members_as_percent_of_their_mean_size": 22.7}, "r²SCAN-D4 against ωB97M-V": {"on_each_member's_sign": {"agree": 4, "disagree": 0}, "on_each_pair's_order": {"agree": 5, "disagree": 0, "too_close_to_tell": 1}, "mean_difference": -10.0, "mean_absolute_difference_as_percent_of_the_mean_size": 11.4, "mean_absolute_difference_in_changes_between_members_as_percent_of_their_mean_size": 26.3}, "LC-ωPBE-D3(BJ) against ωB97M-V": {"on_each_member's_sign": {"agree": 4, "disagree": 0}, "on_each_pair's_order": {"agree": 5, "disagree": 0, "too_close_to_tell": 1}, "mean_difference": 9.08, "mean_absolute_difference_as_percent_of_the_mean_size": 10.3, "mean_absolute_difference_in_changes_between_members_as_percent_of_their_mean_size": 11.9}, "CCSD(T) against ωB97M-V": {"on_each_member's_sign": {"agree": 4, "disagree": 0}, "on_each_pair's_order": {"agree": 5, "disagree": 0, "too_close_to_tell": 1}, "mean_difference": 3.7, "mean_absolute_difference_as_percent_of_the_mean_size": 4.2, "mean_absolute_difference_in_changes_between_members_as_percent_of_their_mean_size": 12.1}, "ωB97M-V in C-PCM against ωB97M-V": {"on_each_member's_sign": {"agree": 4, "disagree": 0}, "on_each_pair's_order": {"agree": 5, "disagree": 0, "too_close_to_tell": 1}, "mean_difference": -6.7, "mean_absolute_difference_as_percent_of_the_mean_size": 7.6, "mean_absolute_difference_in_changes_between_members_as_percent_of_their_mean_size": 33.8}}}]}